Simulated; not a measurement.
{"formula": "Na5CmO4", "space_group": "Immm", "property": "magnetic ground state among collinear orders", "method": {"name": "r²SCAN", "program": "dft", "known_error": "On compounds of Ce, Yb and the actinides in our tests, it told rightly whether a magnet has a net moment or is an antiferromagnet in 29 of 41, and gave moments to 30 of 43 that have no magnetic order."}, "notes": ["The moments are spins alone, and a site's is that within a sphere whose radius is about 0.4 of its atom's shortest bond.", "The values with spin–orbit coupling rest on a further run, with no atom moved and the spins started along c. All the others leave it out.", "Nearly all the compounds of Cm from which the hull is built are copies of like elements' compounds, so a missing competing phase is likelier than usual.", "The gap in r²SCAN is typically 20 to 30% too narrow, by our tests.", "With spin–orbit coupling a gap in r²SCAN is usually too narrow, so it needn't be nearer the real one than the gap without."], "caution": "Some of these results are doubtful; see the notes after them.", "structure": {"cell": {"a": 3.591, "b": 6.382, "c": 12.965}, "sites": [["Na", "2a", 0, 0, 0], ["Na", "8l", 0, 0.2347, 0.3251], ["Cm", "2d", 0.5, 0, 0.5], ["O", "4h", 0, 0.2451, 0.5], ["O", "4j", 0.5, 0, 0.3104]], "relaxed_in": "r²SCAN", "starting_structure": "a guess, made by putting other elements into another crystal's structure, with its cell estimated from like compounds, by learned potentials and a fit to DFT's volumes"}, "values": {"magnetic_order": "antiferromagnetic", "kind_of_order_is_decided_in_this_method": true, "net_moment_μB_per_formula_unit": 0.0, "site_moments_μB": {"Cm": [6.4, -6.4]}, "with_spin_orbit": {"sizes_of_spin_moments_μB": {"Cm": 6.22}}, "without_it_on_the_same_k_points": {"sizes_of_spin_moments_μB": {"Cm": 6.4}}, "list_of_orders": [{"order": "the ground state's order (spins opposed in all of the Cm–Cm pairs at 3.59 Å, all at 6.38 Å and half at 7.45 Å)", "energy_meV_per_magnetic_atom": -13.2}, {"order": "spins opposed in all of the Cm–Cm pairs at 3.59 Å, none at 6.38 Å and half at 7.45 Å", "energy_meV_per_magnetic_atom": -13.0}, {"order": "spins opposed in half of the Cm–Cm pairs at 3.59 Å, all at 6.38 Å and half at 7.45 Å", "energy_meV_per_magnetic_atom": -6.8}, {"order": "spins opposed in half of the Cm–Cm pairs at 3.59 Å, none at 6.38 Å and 1/4 at 7.45 Å", "energy_meV_per_magnetic_atom": -6.6}, {"order": "parallel spins", "energy_meV_per_magnetic_atom": 0}]}, "ground_state": {"method": "r²SCAN", "program": "dft", "energy_above_hull_meV_per_atom": 45}, "notes_on_the_results": {"notes": ["By their coarse meshes of k-points, the list's energies can be several meV off.", "Spins are opposed in all of the Cm–Cm pairs at 3.59 Å. The spins form alternating (110) layers, 3.1 Å apart.", "This is the lowest state found from seven collinear starts. The list's distances and energies, per Cm, are from rougher runs with fewer k-points, on the structure relaxed from parallel spins. With the full k-points, and relaxed only where that promised a gain, this state lies 13.1 meV per Cm below parallel spins. Relaxing this order promised next to no gain, so its structure is the one to which the parallel start relaxed. The list leaves out further states, from −0.3 up."]}}